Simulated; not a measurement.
{"material": "Cmc2₁ Ge₂ON₂(110) on F-43m AlAs(110)", "family": "junctions of semiconductors and insulators", "design": {"substrate": "AlAs", "film": "Ge2ON2", "fit": 1}, "method": "One abrupt interface between two stoichiometric slabs in vacuum, at 0 K, with the film strained to the substrate. Indices are on the axes of each space group's standard setting. Each crystal was relaxed beforehand in r²SCAN+rVV10 in VASP. The learned potential PET-MAD ranked its faces and endings, and with D3 chose the arrangement, and but for magnetic metals and some other magnets set the film's thinning and inner displacements and each slab's far face, which DFT holds as they are. r²SCAN+rVV10 in our DFT code (PAW, 480 eV, dipole correction) relaxed up to 6 Å on each side of the interface, and the same atoms of each slab alone, for up to three pairs of endings. The values are those of the pair with the highest work of separation less the cost of its two cuts, which is the potential's less what the bare slabs gain in DFT. Band edges are those of the unstrained bulk crystals in HSE06, plus any spin–orbit shift from r²SCAN in VASP, lined up by the atoms' potentials in each slab's middle, and followed to the interface along any field there.", "check_against_measurements": {"summary": "The valence offsets were compared with published measurements on 103 pairs, whatever face was measured, and the conduction offsets on 40, many of them derived from measured gaps. They were 0.91 and 0.93 eV off (root mean square). Half of the valence offsets were within 0.38 eV, but 19 missed by over 1 eV, and the worst by 3.9 eV. Sorted afterwards, those with a face that is said to be made neutral by a partly filled plane, or with a warning of a field, did no better than predicting no change, and those with a gap of over 6 eV were about 1.2 eV off. The work and the dipole are unchecked. About a fifth of the library was added after this comparison: most of its magnets, ordered alloys and semimetals, every crystal of over 24 atoms, and those with Pr, Nd or a noble gas.", "properties": {"valence offset": {"bar": "missed, with a mean error in a change of 0.92 eV, against a bar of 0.35 and 1.76 for predicting no change", "least_change_taken_as_resolved": "0.95 eV"}, "conduction offset": {"bar": "missed, with a mean error in a change of 0.70 eV, against a bar of 0.35 and 1.42 for predicting no change", "least_change_taken_as_resolved": "0.95 eV"}}}, "known_limit": "Our DFT code often warns that a k-mesh, which is shifted off Γ, lacks the crystal's symmetry. For 107 bulk crystals with that warning, the HSE06 gaps were within 0.1 eV of VASP's. Its effect on the slabs is untested.", "warnings": ["Nothing tests how far the two crystals would react in time, or whether this interface could be grown. Other faces, endings or oxygen contents can give very different values."], "caution": "Some of these results are doubtful; see the notes after them.", "substrate": {"formula": "AlAs", "space_group": "F-43m", "lattice_lengths_A": [5.667, 5.667, 5.667], "face": "(110)", "cells_in_the_ending": 1, "outer_planes_before_relaxing": "AlAs, AlAs at 2.0 Å", "on_the_relaxed_bare_face": "each element's outermost atom lies at a depth of 0.0 Å for As and 0.7 Å for Al", "hse06_gap_eV": 1.98, "r2scan_rvv10_gap_without_spin_orbit_coupling_eV": 1.76, "spin_orbit_coupling_included": true, "bare_ionisation_energy_eV": 5.74, "bare_electron_affinity_eV": 3.76}, "film": {"formula": "Ge2ON2", "space_group": "Cmc2_1", "lattice_lengths_A": [9.301, 5.747, 5.109], "face": "(110)", "cells_in_the_ending": 1, "outer_planes_before_relaxing": "GeN, O at 0.4 Å, GeN at 1.4 Å, GeN at 1.9 Å", "on_the_relaxed_bare_face": "each element's outermost atom lies at a depth of 0.0 Å for N, 0.4 Å for O and 0.5 Å for Ge", "note": "The lattice lengths are the unstrained crystal's, and the bare levels the strained film's.", "hse06_gap_eV": 4.46, "r2scan_rvv10_gap_without_spin_orbit_coupling_eV": 3.38, "spin_orbit_coupling_included": true, "bare_ionisation_energy_eV": 8.07, "bare_electron_affinity_eV": 3.61}, "fit": "3 cells of Ge₂ON₂(110) on 4 of AlAs(110), with [1-10] along [001], in 90.8 Å² and 192 atoms; the film is strained by +4.6% and +3.7% in the plane and −2.1% along its normal", "values": {"valence_offset_eV": -2.12, "conduction_offset_eV": 0.36, "work_of_separation_J_per_m2": 1.25, "shortest_distance_across_A": 1.73, "interface_dipole_eV": 0.21, "alignment": "straddling (type I), with the lower conduction edge in AlAs and the higher valence edge in AlAs"}, "standard_errors": {}, "definitions": {"valence_offset_eV": "The film's valence edge less the substrate's.", "conduction_offset_eV": "The film's conduction edge less the substrate's.", "work_of_separation_J_per_m2": "The energy to part the interface into two relaxed slabs, with the film still strained.", "shortest_distance_across_A": "The shortest distance between an atom of the substrate and one of the film.", "interface_dipole_eV": "How far joining raises the film's levels against the substrate's, from where a common vacuum level puts them."}, "search": ["the learned potential PET-MAD, with D3's dispersion, relaxed 32 placings, and has a work of separation of 1.21 J/m² for this one", "AlAs ends, before relaxing and in one cell of its face, in AlAs, AlAs at 2.0 Å", "Ge₂ON₂ ends, before relaxing and in one cell of its face, in GeN, O at 0.4 Å, GeN at 1.4 Å, GeN at 1.9 Å"], "other_endings": [], "bonding": "shortest distance across 1.73 Å (O–Al, the film's atom first); contacts within 1.17 times their covalent radii and 0.7 Å of both atoms' shortest: O–Al 3.3 per nm² at 1.73–1.87 Å, N–Al 1.1 per nm² at 1.84 Å, N–As 2.2 per nm² at 1.91–1.93 Å, Ge–As 2.2 per nm² at 2.41–2.51 Å", "structure": {"cell_A": [[0.0, 5.667, 0.0], [-16.029, 0.0, 0.0], [0.0, 0.0, 50.4]], "symbols": "Al As Al As Al As Al As Al As Al As Al As Al As Al As Al As Al As Al As Al As Al As Al As Al As Al As Al As Al As Al As Al As Al As Al As Al As Al As Al As Al As Al As Al As Al As Al As Al As Al As Al As Al As Al As N Ge O N Ge Ge N O Ge N N Ge O N Ge Ge N O Ge N N Ge O N Ge Ge N O Ge N N Ge O N Ge Ge N O Ge N N Ge O N Ge Ge N O Ge N N Ge O N Ge Ge N O Ge N N Ge O N Ge Ge N O Ge N N Ge O N Ge Ge N O Ge N N Ge O N Ge Ge N O Ge N N Ge O N Ge Ge N O Ge N N Ge O N Ge Ge N O Ge N N Ge O N Ge Ge N O Ge N", "substrate_atoms": 72, "positions_from_the_learned_potential_A": [[-12.03, 5.24, 8.27], [-10.02, 4.08, 7.59], [-10.02, 2.85, 9.71], [-12.02, 1.43, 9.82], [-12.02, 5.65, 11.82], [-10.02, 4.22, 11.78], [-10.02, 2.83, 13.81], [-12.02, 1.42, 13.81], [-12.02, 0.0, 15.81], [-10.02, 4.25, 15.81], [-10.02, 2.83, 17.81], [-12.02, 1.42, 17.81], [-12.03, 0.03, 19.82], [-10.02, 4.33, 19.72], [-10.01, 2.71, 21.46], [-12.0, 1.35, 21.98], [-11.97, 3.1, 23.85], [-9.84, 4.05, 23.47], [-8.02, 5.24, 8.27], [-6.01, 4.08, 7.59], [-6.01, 2.85, 9.71], [-8.02, 1.43, 9.82], [-8.01, 5.65, 11.82], [-6.01, 4.22, 11.78], [-6.01, 2.83, 13.81], [-8.01, 1.42, 13.81], [-8.01, 0.0, 15.81], [-6.01, 4.25, 15.81], [-6.01, 2.83, 17.81], [-8.01, 1.42, 17.81], [-7.94, 5.63, 19.77], [-5.96, 4.24, 19.84], [-6.03, 2.89, 21.87], [-7.99, 1.43, 21.74], [-8.28, 0.23, 23.82], [-6.31, 4.41, 23.85], [-4.01, 5.24, 8.27], [-2.01, 4.08, 7.59], [-2.0, 2.85, 9.71], [-4.01, 1.43, 9.82], [-4.01, 5.65, 11.82], [-2.0, 4.22, 11.78], [-2.0, 2.83, 13.81], [-4.01, 1.42, 13.81], [-4.01, 0.0, 15.81], [-2.0, 4.25, 15.81], [-2.0, 2.83, 17.81], [-4.01, 1.42, 17.81], [-4.0, 0.07, 19.88], [-2.05, 4.23, 19.85], [-1.96, 2.89, 21.89], [-4.02, 1.44, 22.0], [-4.02, 5.63, 24.03], [-1.76, 4.43, 23.88], [-0.0, 5.24, 8.27], [-14.03, 4.08, 7.59], [-14.02, 2.85, 9.71], [-0.0, 1.43, 9.82], [-16.03, 5.65, 11.82], [-14.02, 4.22, 11.78], [-14.03, 2.83, 13.81], [0.0, 1.42, 13.81], [0.0, 0.0, 15.81], [-14.03, 4.25, 15.81], [-14.03, 2.83, 17.81], [-16.03, 1.42, 17.81], [-0.07, 5.63, 19.8], [-14.04, 4.3, 19.75], [-14.05, 2.65, 21.49], [-0.04, 1.36, 21.86], [-15.7, 0.19, 24.0], [-14.13, 4.09, 23.41], [-15.09, 4.32, 42.81], [-0.67, 4.67, 42.35], [-1.34, 0.6, 42.38], [-1.75, 3.38, 41.7], [-14.27, 3.62, 41.39], [-0.88, 1.84, 41.16], [-15.09, 2.01, 40.86], [-14.46, 4.78, 40.03], [-14.23, 0.83, 39.7], [-1.73, 1.23, 39.65], [-15.09, 1.05, 38.09], [-0.87, 1.43, 38.03], [-1.16, 3.12, 37.62], [-1.72, 0.25, 36.89], [-14.23, 0.46, 36.57], [-0.87, 4.35, 36.38], [-15.08, 4.56, 36.07], [-14.52, 1.69, 35.33], [-14.23, 3.38, 34.92], [-1.73, 3.76, 34.86], [-15.09, 3.59, 33.3], [-0.87, 3.97, 33.25], [-1.16, 5.66, 32.83], [-1.72, 2.79, 32.1], [-14.23, 3.0, 31.79], [-0.87, 1.22, 31.59], [-15.08, 1.43, 31.28], [-14.52, 4.22, 30.55], [-14.23, 0.25, 30.13], [-1.72, 0.59, 30.08], [-15.07, 0.49, 28.47], [-0.89, 0.77, 28.47], [-1.26, 2.42, 28.01], [-1.71, 5.25, 27.32], [-14.26, 5.41, 27.03], [-0.95, 3.64, 26.81], [-15.11, 3.82, 26.63], [-14.87, 0.95, 25.52], [-14.23, 2.74, 25.41], [-1.8, 3.12, 25.28], [-4.4, 4.32, 42.81], [-6.02, 4.67, 42.35], [-6.68, 0.6, 42.38], [-7.09, 3.38, 41.7], [-3.58, 3.62, 41.39], [-6.23, 1.84, 41.16], [-4.4, 2.01, 40.86], [-3.77, 4.78, 40.03], [-3.55, 0.83, 39.7], [-7.08, 1.23, 39.65], [-4.4, 1.05, 38.09], [-6.22, 1.43, 38.03], [-6.5, 3.12, 37.62], [-7.06, 0.25, 36.89], [-3.54, 0.46, 36.57], [-6.22, 4.35, 36.38], [-4.39, 4.56, 36.07], [-3.83, 1.69, 35.33], [-3.55, 3.38, 34.92], [-7.07, 3.76, 34.86], [-4.4, 3.59, 33.3], [-6.22, 3.97, 33.25], [-6.5, 5.66, 32.83], [-7.06, 2.79, 32.1], [-3.54, 3.0, 31.79], [-6.22, 1.22, 31.59], [-4.39, 1.43, 31.28], [-3.83, 4.22, 30.55], [-3.55, 0.25, 30.13], [-7.07, 0.6, 30.08], [-4.39, 0.49, 28.5], [-6.22, 0.78, 28.49], [-6.69, 2.39, 27.96], [-7.03, 5.23, 27.35], [-3.55, 5.36, 27.1], [-6.16, 3.66, 26.88], [-4.33, 3.74, 26.73], [-3.88, 0.77, 25.65], [-3.71, 2.78, 25.17], [-6.93, 3.23, 25.25], [-9.74, 4.32, 42.81], [-11.36, 4.67, 42.35], [-12.03, 0.6, 42.38], [-12.44, 3.38, 41.7], [-8.92, 3.62, 41.39], [-11.57, 1.84, 41.16], [-9.75, 2.01, 40.86], [-9.11, 4.78, 40.03], [-8.89, 0.83, 39.7], [-12.42, 1.23, 39.65], [-9.75, 1.05, 38.09], [-11.56, 1.43, 38.03], [-11.85, 3.12, 37.62], [-12.41, 0.25, 36.89], [-8.89, 0.46, 36.57], [-11.56, 4.35, 36.38], [-9.74, 4.56, 36.07], [-9.17, 1.69, 35.33], [-8.89, 3.38, 34.92], [-12.42, 3.76, 34.86], [-9.75, 3.59, 33.3], [-11.56, 3.97, 33.25], [-11.85, 5.66, 32.83], [-12.41, 2.79, 32.1], [-8.89, 3.0, 31.79], [-11.56, 1.22, 31.59], [-9.74, 1.43, 31.28], [-9.17, 4.22, 30.55], [-8.89, 0.25, 30.13], [-12.41, 0.55, 30.08], [-9.73, 0.47, 28.46], [-11.58, 0.8, 28.48], [-11.78, 2.56, 28.31], [-12.41, 5.28, 27.25], [-8.83, 5.41, 27.06], [-11.54, 3.61, 26.93], [-9.66, 3.81, 26.64], [-8.82, 0.98, 25.44], [-8.76, 2.87, 25.28], [-12.39, 2.69, 25.6]], "relaxed_positions_A": [[-12.03, 5.24, 8.27], [-10.02, 4.08, 7.59], [-10.02, 2.85, 9.71], [-12.02, 1.43, 9.82], [-12.02, 5.65, 11.82], [-10.02, 4.22, 11.78], [-10.02, 2.83, 13.81], [-12.02, 1.42, 13.81], [-12.02, 0.0, 15.81], [-10.02, 4.25, 15.81], [-10.02, 2.83, 17.81], [-12.02, 1.42, 17.81], [-11.99, 0.08, 19.87], [-10.0, 4.36, 19.68], [-9.94, 2.9, 21.57], [-11.98, 1.45, 21.97], [-11.94, 3.25, 23.87], [-9.98, 4.47, 23.42], [-8.02, 5.24, 8.27], [-6.01, 4.08, 7.59], [-6.01, 2.85, 9.71], [-8.02, 1.43, 9.82], [-8.01, 5.65, 11.82], [-6.01, 4.22, 11.78], [-6.01, 2.83, 13.81], [-8.01, 1.42, 13.81], [-8.01, 0.0, 15.81], [-6.01, 4.25, 15.81], [-6.01, 2.83, 17.81], [-8.01, 1.42, 17.81], [-7.95, 5.71, 19.84], [-5.97, 4.26, 19.83], [-6.06, 2.97, 21.92], [-7.99, 1.47, 21.82], [-8.39, 0.55, 24.16], [-6.38, 4.59, 23.85], [-4.01, 5.24, 8.27], [-2.01, 4.08, 7.59], [-2.0, 2.85, 9.71], [-4.01, 1.43, 9.82], [-4.01, 5.65, 11.82], [-2.0, 4.22, 11.78], [-2.0, 2.83, 13.81], [-4.01, 1.42, 13.81], [-4.01, 0.0, 15.81], [-2.0, 4.25, 15.81], [-2.0, 2.83, 17.81], [-4.01, 1.42, 17.81], [-4.02, 0.07, 19.89], [-2.06, 4.22, 19.85], [-1.97, 2.85, 21.9], [-4.03, 1.44, 22.01], [-4.08, 5.63, 24.09], [-1.81, 4.41, 23.9], [-0.0, 5.24, 8.27], [-14.03, 4.08, 7.59], [-14.02, 2.85, 9.71], [-0.0, 1.43, 9.82], [-16.03, 5.65, 11.82], [-14.02, 4.22, 11.78], [-14.03, 2.83, 13.81], [0.0, 1.42, 13.81], [0.0, 0.0, 15.81], [-14.03, 4.25, 15.81], [-14.03, 2.83, 17.81], [-16.03, 1.42, 17.81], [-0.07, 5.62, 19.82], [-14.03, 4.33, 19.73], [-14.04, 2.66, 21.47], [-0.02, 1.33, 21.89], [-15.72, 0.15, 24.07], [-14.21, 4.04, 23.43], [-15.05, 4.21, 42.89], [-0.64, 4.56, 42.42], [-1.31, 0.49, 42.46], [-1.72, 3.27, 41.77], [-14.23, 3.51, 41.46], [-0.85, 1.73, 41.23], [-15.05, 1.9, 40.93], [-14.42, 4.66, 40.1], [-14.2, 0.72, 39.78], [-1.7, 1.12, 39.72], [-15.05, 0.94, 38.16], [-0.84, 1.32, 38.11], [-1.13, 3.01, 37.69], [-1.69, 0.14, 36.96], [-14.2, 0.35, 36.64], [-0.84, 4.24, 36.45], [-15.04, 4.45, 36.14], [-14.48, 1.57, 35.4], [-14.2, 3.27, 34.99], [-1.7, 3.65, 34.94], [-15.05, 3.48, 33.37], [-0.84, 3.85, 33.32], [-1.13, 5.55, 32.91], [-1.69, 2.68, 32.17], [-14.2, 2.88, 31.86], [-0.84, 1.11, 31.67], [-15.04, 1.32, 31.35], [-14.48, 4.11, 30.62], [-14.2, 0.14, 30.2], [-1.69, 0.51, 30.15], [-15.05, 0.34, 28.55], [-0.86, 0.63, 28.52], [-1.24, 2.26, 28.0], [-1.71, 5.08, 27.42], [-14.21, 5.24, 27.12], [-0.92, 3.52, 26.82], [-15.09, 3.71, 26.65], [-14.87, 0.86, 25.58], [-14.21, 2.64, 25.4], [-1.77, 3.05, 25.27], [-4.36, 4.21, 42.89], [-5.98, 4.56, 42.42], [-6.65, 0.49, 42.46], [-7.06, 3.27, 41.77], [-3.54, 3.51, 41.46], [-6.19, 1.73, 41.23], [-4.37, 1.9, 40.93], [-3.73, 4.66, 40.1], [-3.51, 0.72, 39.78], [-7.04, 1.12, 39.72], [-4.37, 0.94, 38.16], [-6.18, 1.32, 38.11], [-6.47, 3.01, 37.69], [-7.03, 0.14, 36.96], [-3.51, 0.35, 36.64], [-6.18, 4.24, 36.45], [-4.36, 4.45, 36.14], [-3.8, 1.57, 35.4], [-3.51, 3.27, 34.99], [-7.04, 3.65, 34.94], [-4.37, 3.48, 33.37], [-6.18, 3.85, 33.32], [-6.47, 5.55, 32.91], [-7.03, 2.68, 32.17], [-3.51, 2.88, 31.86], [-6.18, 1.11, 31.67], [-4.36, 1.32, 31.35], [-3.8, 4.11, 30.62], [-3.51, 0.14, 30.2], [-7.06, 0.6, 30.15], [-4.36, 0.31, 28.59], [-6.21, 0.48, 28.53], [-6.61, 1.88, 27.57], [-7.06, 4.7, 27.81], [-3.55, 5.19, 27.16], [-6.19, 3.41, 26.84], [-4.34, 3.6, 26.73], [-3.83, 0.64, 25.75], [-3.68, 2.65, 25.2], [-6.97, 3.35, 25.17], [-9.71, 4.21, 42.89], [-11.32, 4.56, 42.42], [-11.99, 0.49, 42.46], [-12.4, 3.27, 41.77], [-8.89, 3.51, 41.46], [-11.54, 1.73, 41.23], [-9.71, 1.9, 40.93], [-9.08, 4.66, 40.1], [-8.86, 0.72, 39.78], [-12.38, 1.12, 39.72], [-9.71, 0.94, 38.16], [-11.53, 1.32, 38.11], [-11.81, 3.01, 37.69], [-12.37, 0.14, 36.96], [-8.85, 0.35, 36.64], [-11.52, 4.24, 36.45], [-9.7, 4.45, 36.14], [-9.14, 1.57, 35.4], [-8.85, 3.27, 34.99], [-12.38, 3.65, 34.94], [-9.71, 3.48, 33.37], [-11.53, 3.85, 33.32], [-11.81, 5.55, 32.91], [-12.37, 2.68, 32.17], [-8.85, 2.88, 31.86], [-11.52, 1.11, 31.67], [-9.7, 1.32, 31.35], [-9.14, 4.11, 30.62], [-8.85, 0.14, 30.2], [-12.38, 0.44, 30.17], [-9.73, 0.19, 28.58], [-11.52, 0.59, 28.54], [-11.87, 2.31, 28.29], [-12.4, 5.07, 27.36], [-8.8, 4.99, 27.23], [-11.49, 3.39, 26.94], [-9.69, 3.49, 26.66], [-8.63, 0.37, 25.86], [-8.87, 2.87, 24.99], [-12.39, 2.64, 25.55]], "largest_force_eV_per_A": 0.046}, "notes_on_the_results": {"warnings": ["The joined cell has rearranged, moving an atom of Al in AlAs by 2.4 Å, and another search could end elsewhere.", "The crystals have begun to react or mix, and the values include that. These atoms have lost at least half of their shortest bonds to their own crystal, and are bonded to the other: 1 O of Ge₂ON₂ (from Ge to Al)."]}, "run_times": ["structure search with the learned potential PET-MAD and D3 (192 atoms): 735 s on 16 vCPUs (AMD EPYC).", "r²SCAN+rVV10 potentials and edges of a bulk crystal in our DFT code, 2 runs (2 to 10 atoms): 4 to 5 s each on 16 vCPUs (AMD EPYC).", "HSE06 band edges of a bulk crystal in our DFT code, 2 runs (2 to 10 atoms): 6 to 33 s each on 16 vCPUs (AMD EPYC).", "r²SCAN+rVV10 relaxation of a slab in our DFT code, 3 runs (72 to 192 atoms): 48 to 3,510 s each on 16 vCPUs (AMD EPYC, Intel Xeon).", "r²SCAN+rVV10 single point of a slab in our DFT code, 3 runs (72 to 192 atoms): 55 to 406 s each on 16 vCPUs (AMD EPYC, Intel Xeon)."]}